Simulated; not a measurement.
{"reaction": "NbF5 + Si2H6 → NbHF4 + SiH3SiH2F", "what": "Exchange of ligands in the gas: F on Nb changes places with H on the Si of Si2H6.", "about": "One reaction of two uncharged molecules in the gas. The first is a precursor for atomic layer or chemical vapour deposition, a fragment of one or the product of its earlier exchanges, and the other a co-reactant, etchant, by-product or radical that it may meet. Such reactions run where doses overlap, and are only analogues of those on a surface. The reaction was listed by rule, so the same pair may react faster in another way, and its molecules may never have been made. Each is taken as a monomer, though some, such as BH3 and many of Al's, dimerise. Formulas show which atoms are joined, and no multiple bonds.", "method": {"program": "PySCF 2.15.1, in Gaussian basis sets with density fitting. Elements beyond Kr have scalar-relativistic core potentials, and lighter ones no relativity.", "search": "The learned potential OrbMol-v2 searched each molecule's shapes, conformers and spins. It sought the path from random guesses with the bonds half made, and by drawing the free molecules together, and followed each saddle down on both sides. Isomers of one complex are taken to interconvert freely.", "structures": "The lowest few forms of each molecule and the lowest path's saddles were relaxed in ωB97X-D3(BJ), in def2-TZVP with def2-SVP on C and H. So were that path's intermediates, and the reactants' complex and the deepest one where the potential binds them by over 34 kJ/mol, in one whole spin. That functional also gave the harmonic vibrations (by finite differences), the dipoles, the Mayer bond orders and the Hirshfeld charges, whose free atoms are spherical, spin-restricted Hartree–Fock ones.", "energies": "Single points on those structures in def2-TZVPD, with no counterpoise correction. ωB97M-V is the main method, and each molecule has the spin that is lowest in it. Open shells are unrestricted, and so is a singlet saddle, pair's complex or molecule with a partly filled d shell, where ωB97X-D3(BJ) finds that lower. Those states were tested for stability only in that functional, from which the others start. The d⁰ molecules of Cr, Ru and Os were tested too, unless a doubt says otherwise, but are taken as open shells only where all four functionals prefer that by 8 kJ/mol or more, since exact exchange favours it. Other singlet molecules are restricted and untested. r²SCAN has no exact exchange, and usually puts barriers too low. Spin–orbit coupling is left out, but for the levels of free O, OH and halogen atoms, which are from separate first-order PBE0 runs in our DFT code.", "CCSD(T)": "On restricted Hartree–Fock orbitals with a frozen core, in def2-TZVPP, plus MP2's change on going to def2-QZVPP. It isn't extrapolated to a complete basis. Transition metals' outer s and p shells, and the d shells of Ga to Br and In to I, are correlated in these valence bases with no counterpoise correction, which overbinds their saddles and complexes (by up to 26 kJ/mol, or 39%, in a few tests in MP2).", "thermal_terms": "Ideal gases at 1 bar, of rigid rotors with unscaled harmonic vibrations, each in one conformer. The entropy of modes under about 100 cm⁻¹ is damped by Grimme's formula. All the methods share these terms.", "rates": "Transition-state theory from the free reactants over each saddle, with Eckart's tunnelling. That is in series with their meeting, as hard spheres 5 Å across, and with the products' parting, by detailed balance with such a meeting (or for a single product, with its falling apart at kT/h). They're forward rates, in the limit of high pressure, with any complex in a steady state. An error of 10 kJ/mol changes one eightfold at 300 °C. The shared entropies' error can be tenfold too, and isn't in the spread."}, "known_errors": ["Against measurements on small molecules, ωB97M-V missed three of our five marks. Its reaction enthalpies are off by 7 kJ/mol on average (8%) in 27 cases with no transition metal, which passed, and by 20 (24%) in 14 with one, which missed. Its 16 rates of abstraction are off threefold on average, which passed. Its 12 other rates are off twentyfold, and their changes between like cases by 106%, which missed. The worst are its only two of transition metals: Ti(NMe2)4 with NH3 is ten million times too slow, for no known reason, and Fe(CO)4 with H2, which changes spin, 20,000 times too fast. Its 20 activation energies are off by 7 kJ/mol (42%), which missed. In that order CCSD(T), which lacks that Ti case, is off by 6%, 16%, elevenfold, eightfold and 21%. Four more cases have no calculated rate. Nearly all the rates are of silanes and germanes, and none is of Mo, W, Ru, Rh or Ir, nor of an exchange between centres, a silylation, an addition to an oxo or a transfer of O.", "In 47 random cases with a rate, most of them small, a separate search from other random starts gave one over ten times higher in 1 (2%), by 300,000 times, and over ten times lower in 2.", "DFT refines only the potential's lowest saddle for a stage, unless that fails. "], "molecules": {"NbF5": {"spin": "singlet", "reacting_bonds": ["Nb–F 1.87 Å, order 0.93"], "charges_e": ["Nb +1.16"], "dipole_D": 0.01, "symmetry_number": 6}, "Si2H6": {"spin": "singlet", "reacting_bonds": ["Si–H 1.49 Å, order 0.95"], "charges_e": ["Si +0.20"], "dipole_D": 0.0, "symmetry_number": 6}, "NbHF4": {"spin": "singlet", "reacting_bonds": ["Nb–H 1.73 Å, order 0.96"], "charges_e": ["Nb +1.05"], "dipole_D": 0.09, "symmetry_number": 2}, "SiH3SiH2F": {"spin": "singlet", "reacting_bonds": ["Si–F 1.61 Å, order 1.06"], "charges_e": ["Si +0.33"], "dipole_D": 1.31, "symmetry_number": 1}}, "reaction_enthalpy_at_298_K_kJ_mol": {"ωB97M-V": 41.5, "PW6B95-D3(BJ)": 43.2, "PBE0-D3(BJ)": 47.6, "r²SCAN-D4": 56.8, "CCSD(T)": 42.5, "range": "15.3 kJ/mol, 33% of their mean size", "signs": "agree"}, "of_which_zero_point_kJ_mol": 1.9, "reaction_entropy_at_298_K_J_mol_K": 26.2, "ωB97M-V_reaction_free_energy_at_1_bar_kJ_mol": {"100 °C": 31.7, "200 °C": 29.2, "300 °C": 26.6, "400 °C": 24.1}, "paths": [{"whole_spin": "singlet", "tries": 192, "path": "The lowest found. A lower one may exist.", "stages": [{"saddle_between": "the reactants' complex and the products' complex, by descents in DFT", "imaginary_mode_cm-1": "284i", "enthalpy_over_the_free_reactants_at_298_K_kJ_mol": {"ωB97M-V": 70.1, "PW6B95-D3(BJ)": 66.2, "PBE0-D3(BJ)": 71.5, "r²SCAN-D4": 70.7, "CCSD(T)": 70.5, "range": "5.3 kJ/mol, 8% of their mean size", "signs": "agree"}, "of_which_zero_point_kJ_mol": 6.4, "entropy_at_298_K_J_mol_K": -154.4, "parting": ["Nb–F 2.07 Å, order 0.41", "Si–H 1.70 Å, order 0.42"], "forming": ["Nb–H 1.87 Å, order 0.53", "Si–F 1.90 Å, order 0.51"], "other_bonds_between_the_two": ["Nb–Si 3.05 Å, order 0.20"], "charge_on_the_first_reactants_atoms_e": 0.0, "structure_Å": "Nb 0.00 0.00 0.00; F 0.57 1.46 -1.00; F 0.11 -1.59 0.95; F 0.30 -1.14 -1.70; F 0.04 0.99 1.55; F -1.76 -0.07 -0.53; Si 2.86 0.33 -3.05; H 3.43 1.44 -2.25; H 1.72 0.81 -3.87; H 3.92 -0.22 -3.94; Si 2.18 -1.38 -1.63; H 1.80 -0.45 -0.27; H 3.32 -1.75 -0.73; H 1.88 -2.69 -2.27"}], "lowest_complexes_found": [{"what": "the products' complex", "enthalpy_over_the_free_reactants_at_298_K_kJ_mol": {"ωB97M-V": 11.5, "PW6B95-D3(BJ)": 12.8, "PBE0-D3(BJ)": 23.4, "r²SCAN-D4": 26.9, "range": "15.4 kJ/mol, 83% of their mean size", "signs": "agree"}, "entropy_at_298_K_J_mol_K": -140.1, "parting": ["Nb–F 2.36 Å, order 0.18", "Si–H 2.60 Å, order 0.00"], "forming": ["Nb–H 1.75 Å, order 0.93", "Si–F 1.66 Å, order 0.84"], "charge_on_the_first_reactants_atoms_e": -0.11}]}], "rates": {"°C": [100, 200, 300, 400], "log10_rate_constant_cm3_per_molecule_and_s": {"ωB97M-V": [-24.4, -22.2, -20.7, -19.7], "PW6B95-D3(BJ)": [-23.8, -21.7, -20.4, -19.4], "PBE0-D3(BJ)": [-24.5, -22.3, -20.9, -19.8], "r²SCAN-D4": [-24.4, -22.2, -20.8, -19.7], "CCSD(T)": [-24.4, -22.2, -20.8, -19.7], "range": [0.7, 0.6, 0.5, 0.4]}, "ωB97M-V_log10_chance_per_collision": [-14.9, -12.7, -11.3, -10.3], "ωB97M-V_limited_at_300_°C_by": "a saddle", "ωB97M-V_tunnelling_factor_at_the_highest_saddle": [1.1, 1.0, 1.0, 1.0]}, "run_times": ["search over shapes, conformers and spins, with the learned potential OrbMol-v2, 4 runs (6 to 8 atoms): 16 to 25 s each on 4 vCPUs (AMD EPYC, Intel Xeon).", "ωB97X-D3(BJ) relaxations and vibrations, and single points in four functionals, in PySCF, 2 runs (6 atoms): 133 to 174 s each on 8 vCPUs (AMD EPYC).", "ωB97X-D3(BJ) relaxations and vibrations, and single points in four functionals, in PySCF, 2 runs (8 atoms): 60 to 95 s each on 4 vCPUs (AMD EPYC).", "search for a reaction's path, with the learned potential OrbMol-v2, 2 runs (14 atoms): 161 to 286 s each on 16 vCPUs (Intel Xeon).", "ωB97X-D3(BJ) saddle search and vibrations, and single points in four functionals, in PySCF (14 atoms): 1,664 s on 16 vCPUs (AMD EPYC).", "ωB97X-D3(BJ) relaxation of a complex, its vibrations, and single points in four functionals, in PySCF (14 atoms): 700 s on 16 vCPUs (AMD EPYC).", "CCSD(T) in a triple-zeta basis, and MP2 in that and a quadruple-zeta one, in PySCF (14 atoms): 3,283 s on 32 vCPUs (Intel Xeon).", "CCSD(T) in a triple-zeta basis, and MP2 in that and a quadruple-zeta one, in PySCF, 2 runs (6 atoms): 269 to 463 s each on 8 vCPUs (AMD EPYC).", "CCSD(T) in a triple-zeta basis, and MP2 in that and a quadruple-zeta one, in PySCF, 2 runs (8 atoms): 59 to 89 s each on 4 vCPUs (AMD EPYC)."]}